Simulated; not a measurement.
{"series": "Thermal ALD on NiAl(100) with AlH3(N(CH3)3)", "what_changes": "the metal's precursor", "about": "These values are gathered from the members' own records, and the series may have further members that aren't given here. A pair of members is compared in the methods that have both. The methods disagree on it if two put it in opposite orders, each by more than any stated margin, and it's otherwise too close to tell if one is within that margin. Signs are counted likewise. A percentage is null where the mean size is within the margin. Agreement between methods doesn't show that they're right.", "quantities": [{"quantity": "the lowest temperature at which the precursor by itself goes on depositing its metal, or a carbide, nitride, oxide or phosphide of it, in K", "methods_and_checks": ["Our own mean-field simulations of thermal ALD on one face of the film, every 25 °C from 50 to 650 °C, with rate constants from plane-wave DFT: rev-vdW-DF2's structures and vibrations, and each functional's single points. Doses are 10 Pa of the precursor for 2 s and 100 Pa of each co-reactant for 10 s. optB88-vdW is close kin to rev-vdW-DF2, and RPBE has no dispersion, which can give a molecule a false barrier to landing. The model has only the film's own surface and buries free carbon only where a quantity says so, so it can miss the decomposition that ends a real window. It assumes that by-products never return, so that an uphill cycle can run, that a dose of Si or B limits itself, and that just one layer of a compound film can react in a cycle, and mixes freely. It also assumes that H and a co-reactant's own species don't crowd the precursor's, though in DFT's layers they do. Many windows rest on that, so a note gives rev-vdW-DF2's value with shared crowding where it differs. Each cycle has its own list of steps, whose choice can change a carbon-bearing precursor's growth hundreds of times, and decide whether there is any. A full layer can jam, since a step's products need their whole size in it, which can give a false lack of growth. Growth can be very sensitive to those sizes: making one residue 7% smaller cut one cycle's a hundredfold, and giving fragments that differ only in H their own sizes, in place of one, moved some onsets by over 200 K, in several functionals alike. Growth counts as the film's where it's near its composition, the precursor doesn't go on depositing with its residues, and no one foreign solid stays favoured, with over one atom a nm² of its foreign elements on the face, through all the doses (in unlimited growth, the precursor's) of the last cycle, or of most of the last ones where they swing. One usually is after some dose, so a real film may be impure. Growth doesn't count as self-limited where a longer dose of the precursor, or of a co-reactant with Al or Zn, was found to raise the deposit steeply, to several layers. All four functionals put every checked deposition from a halide, a carbonyl or RuO4 too far uphill, by about half of its enthalpy's mean size, so a lack of growth, or etching, may be false even where they agree. This model missed our pass mark against published processes (70% of each outcome right, and temperatures within 50 K, better than guessing their median and 75% in order). So did an earlier version, whose cases guided its changes. It ran at its own doses, on flat faces, and is fitted to no case, but wasn't built blind to any. Growth counted, self-limited or not, at any temperature that the paper tried, unless one foreign solid stayed favoured. The figures are rev-vdW-DF2's. Its new cases are too few for a pass. Of 6 processes that grew the metal, it grew it in 3, but all of those are just old cases with one more dose. In 6 that grew an oxide or a nitride, it grew no metal, but nothing else either. For 7 precursors, its temperatures of decomposition were a mean 219 K from the published ones (42% of the absolute temperature; +162 K with its sign), or 120 K (23%; +40 K) if their carbon can become graphite, against 85 K for guessing their median. Many of the published ones are only upper bounds, and one is disputed. On the old cases, which are no test of the changes, it grew the metal in 19 of the 24 that did (RPBE in 4, and rev-vdW-DF2 in 2 if every adsorbate crowds every other), and wrongly in 3 of the 11 that didn't. It was off by 78 K (16%; +58 K) in 18 lowest reported temperatures of growth, against 47 K for guessing, and by 267 K (50%; +255 K) in 8 of decomposition, or 126 K (24%; +37 K) with graphite, against 86 K. Temperatures outside 50 to 650 °C count as those ends, and without graphite 9 of the 15 precursors didn't decompose below 650 °C. Most of the processes that grew the metal burn the ligands of Ru, Rh or Ir, and none confirms the model's growth from a chloride, or of a silicide or an aluminide. The model also missed our pass mark on published processes for Co, Cu, Ni, Pt, W and four nitrides, with no silicide or aluminide among them. They were listed beforehand, but the model was then changed after runs on closely related cycles, and a few weren't calculated. In rev-vdW-DF2 it grew the metal in 13 of 15 that did (7 if every adsorbate crowds every other, and 4 in RPBE), though two of those were only a Cu precursor's own decomposition. The count stayed at 13 until more of nitrogen's steps were added, which made it 14, but that came after these results had been seen, so the gain is no test. It grew the metal in just 2 of 12 more that had been set aside as poorer tests. It grew a conducting nitride in 2 of 10 that did, and only from 450 °C. Of 28 that gave an oxide, another nitride or nothing, it wrongly grew the conductor in 11 (4 with that crowding), and nothing in 14. With O₂ or O₃ as the only co-reactant, all 12 processes of Co, Cu, Ni and W really gave oxides, but it gave the metal in 7. It was off by a mean 122 K (23% of the absolute temperature; +89 K with its sign) in 11 lowest reported temperatures of growth, most of all on the nitrides, against 79 K for guessing their median. In 11 temperatures of decomposition, many only bounds and none on Cu or Ni, it was off by 264 K (51%; +264 K), or 135 K (26%; +84 K) with graphite, against 66 K. Those figures count as 650 °C the 2 that didn't grow below that, and the 7 that didn't decompose (1 with graphite)."], "members": [{"member": "Ni(CH2CHCH2)2", "note": "With shared crowding, 823 K. Any metal from the precursor by itself grows at this compound face's rates, though it would soon cover the face, so such growth may be false. The precursor's carbon has no sink in the model's main runs, so any that stays shuts the face, and limits the growth by assumption. A lack of deposition by the precursor alone, or a window's upper end, is therefore no sign that it's stable. In the other limit, if its carbon can also become graphite with no barrier, which may be too easy, the precursor alone first goes on depositing at 575 °C in rev-vdW-DF2. Only bare C atoms and chains become graphite, so any other fragments can jam the face, and delay that by over 100 K.", "rev-vdW-DF2": 848.0, "r²SCAN+rVV10": 923.0, "optB88-vdW": 848.0, "RPBE": 873.0}, {"member": "Ni(CH2CHCH2)Cp", "note": "Any metal from the precursor by itself grows at this compound face's rates, though it would soon cover the face, so such growth may be false. As the precursor lands, a ligand already lets go of much of its hold on the metal, so its binding includes that, and its first barriers aren't those of the whole molecule. Whether a search finds such a form is partly chance, and can make similar precursors' binding differ by over 2 eV. The precursor's carbon has no sink in the model's main runs, so any that stays shuts the face, and limits the growth by assumption. A lack of deposition by the precursor alone, or a window's upper end, is therefore no sign that it's stable. In the other limit, if its carbon can also become graphite with no barrier, which may be too easy, the precursor alone first goes on depositing at 450 °C in rev-vdW-DF2. Only bare C atoms and chains become graphite, so any other fragments can jam the face, and delay that by over 100 K.", "rev-vdW-DF2": 773.0, "r²SCAN+rVV10": 848.0, "optB88-vdW": 798.0, "RPBE": 823.0}, {"member": "Ni(CO)4", "note": "With shared crowding, 398 K. Any metal from the precursor by itself grows at this compound face's rates, though it would soon cover the face, so such growth may be false. The precursor's carbon has no sink in the model's main runs, so any that stays shuts the face, and limits the growth by assumption. A lack of deposition by the precursor alone, or a window's upper end, is therefore no sign that it's stable. In the other limit, if its carbon can also become graphite with no barrier, which may be too easy, the precursor alone first goes on depositing at 125 °C in rev-vdW-DF2. Only bare C atoms and chains become graphite, so any other fragments can jam the face, and delay that by over 100 K. Near or below the simulated amounts of O*, DFT's layers rebuild the face or react, so their saturation is unsure, and a real face may go on reacting.", "rev-vdW-DF2": 373.0, "r²SCAN+rVV10": 423.0, "optB88-vdW": 373.0, "RPBE": 523.0}, {"member": "Ni(EtCp)2", "note": "No temperature can be given in rev-vdW-DF2, r²SCAN+rVV10, optB88-vdW and RPBE. With shared crowding, 873 K. The precursor's carbon has no sink in the model's main runs, so any that stays shuts the face, and limits the growth by assumption. A lack of deposition by the precursor alone, or a window's upper end, is therefore no sign that it's stable. In the other limit, if its carbon can also become graphite with no barrier, which may be too easy, the precursor alone first goes on depositing at 400 °C in rev-vdW-DF2. Only bare C atoms and chains become graphite, so any other fragments can jam the face, and delay that by over 100 K."}, {"member": "Ni(Me-amd)2", "note": "Perhaps lower in rev-vdW-DF2. With shared crowding, 448 K. Any metal from the precursor by itself grows at this compound face's rates, though it would soon cover the face, so such growth may be false. As the precursor lands, a ligand already lets go of much of its hold on the metal, so its binding includes that, and its first barriers aren't those of the whole molecule. Whether a search finds such a form is partly chance, and can make similar precursors' binding differ by over 2 eV. The precursor's carbon has no sink in the model's main runs, so any that stays shuts the face, and limits the growth by assumption. A lack of deposition by the precursor alone, or a window's upper end, is therefore no sign that it's stable. In the other limit, if its carbon can also become graphite with no barrier, which may be too easy, the precursor alone first goes on depositing at 50 °C in rev-vdW-DF2. Only bare C atoms and chains become graphite, so any other fragments can jam the face, and delay that by over 100 K. Near or below the simulated amounts of N*, DFT's layers rebuild the face or react, so their saturation is unsure, and a real face may go on reacting.", "r²SCAN+rVV10": 373.0, "optB88-vdW": 348.0, "RPBE": 348.0}, {"member": "Ni(acac)2", "note": "No temperature can be given in rev-vdW-DF2, r²SCAN+rVV10, optB88-vdW and RPBE. As the precursor lands, a ligand already lets go of much of its hold on the metal, so its binding includes that, and its first barriers aren't those of the whole molecule. Whether a search finds such a form is partly chance, and can make similar precursors' binding differ by over 2 eV. The precursor's carbon has no sink in the model's main runs, so any that stays shuts the face, and limits the growth by assumption. A lack of deposition by the precursor alone, or a window's upper end, is therefore no sign that it's stable. In the other limit, if its carbon can also become graphite with no barrier, which may be too easy, the precursor alone still stops up to 650 °C in rev-vdW-DF2. Other residues, or fragments that don't reach bare C, can still shut the face, so that is no sign of stability either. Near or below the simulated amounts of O*, DFT's layers rebuild the face or react, so their saturation is unsure, and a real face may go on reacting."}, {"member": "Ni(dmap)2", "note": "Perhaps lower in rev-vdW-DF2, r²SCAN+rVV10 and optB88-vdW. With shared crowding, 373 K. Any metal from the precursor by itself grows at this compound face's rates, though it would soon cover the face, so such growth may be false. As the precursor lands, a ligand already lets go of much of its hold on the metal, so its binding includes that, and its first barriers aren't those of the whole molecule. Whether a search finds such a form is partly chance, and can make similar precursors' binding differ by over 2 eV. The precursor's carbon has no sink in the model's main runs, so any that stays shuts the face, and limits the growth by assumption. A lack of deposition by the precursor alone, or a window's upper end, is therefore no sign that it's stable. In the other limit, if its carbon can also become graphite with no barrier, which may be too easy, the precursor alone first goes on depositing at 50 °C in rev-vdW-DF2. Only bare C atoms and chains become graphite, so any other fragments can jam the face, and delay that by over 100 K. Near or below the simulated amounts of O*, DFT's layers rebuild the face or react, so their saturation is unsure, and a real face may go on reacting.", "RPBE": 398.0}, {"member": "Ni(iPr-amd)2", "note": "No temperature can be given in rev-vdW-DF2, r²SCAN+rVV10, optB88-vdW and RPBE. The precursor's carbon has no sink in the model's main runs, so any that stays shuts the face, and limits the growth by assumption. A lack of deposition by the precursor alone, or a window's upper end, is therefore no sign that it's stable. In the other limit, if its carbon can also become graphite with no barrier, which may be too easy, the precursor alone still stops up to 650 °C in rev-vdW-DF2. Other residues, or fragments that don't reach bare C, can still shut the face, so that is no sign of stability either."}, {"member": "Ni(iPr-dad)2", "note": "No temperature can be given in rev-vdW-DF2, r²SCAN+rVV10, optB88-vdW and RPBE. The precursor's carbon has no sink in the model's main runs, so any that stays shuts the face, and limits the growth by assumption. A lack of deposition by the precursor alone, or a window's upper end, is therefore no sign that it's stable. In the other limit, if its carbon can also become graphite with no barrier, which may be too easy, the precursor alone still stops up to 650 °C in rev-vdW-DF2. Other residues, or fragments that don't reach bare C, can still shut the face, so that is no sign of stability either."}, {"member": "Ni(tmeda)Cl2", "note": "With shared crowding, 648 K. Any metal from the precursor by itself grows at this compound face's rates, though it would soon cover the face, so such growth may be false. As the precursor lands, a ligand already lets go of much of its hold on the metal, so its binding includes that, and its first barriers aren't those of the whole molecule. Whether a search finds such a form is partly chance, and can make similar precursors' binding differ by over 2 eV. The precursor's carbon has no sink in the model's main runs, so any that stays shuts the face, and limits the growth by assumption. A lack of deposition by the precursor alone, or a window's upper end, is therefore no sign that it's stable. In the other limit, if its carbon can also become graphite with no barrier, which may be too easy, the precursor alone first goes on depositing at 350 °C in rev-vdW-DF2. Only bare C atoms and chains become graphite, so any other fragments can jam the face, and delay that by over 100 K. Each functional takes free Ni(tmeda)Cl2 at its own lowest spin, with 0 unpaired electrons in rev-vdW-DF2, but 2 in r²SCAN+rVV10 and 2 in RPBE. On the face they all began from rev-vdW-DF2's spin, so one that favours another may bind it too weakly, by up to several tenths of an eV. Near or below the simulated amounts of C* and N*, DFT's layers rebuild the face or react, so their saturation is unsure, and a real face may go on reacting.", "rev-vdW-DF2": 773.0, "r²SCAN+rVV10": 848.0, "optB88-vdW": 773.0, "RPBE": 848.0}, {"member": "NiCl2", "note": "For this halide the functionals may err downhill. rev-vdW-DF2's enthalpy of NiCl2(g) → Ni(s) + Cl2(g) at 25 °C is 0.29 eV, 63% under CCSD(T)'s 0.78 (which uses the metal's measured sublimation), and optB88-vdW's is near it. So their growth, above all by the precursor alone, may be false or begin too cold. Any metal from the precursor by itself grows at this compound face's rates, though it would soon cover the face, so such growth may be false. In rev-vdW-DF2 NiCl2's dose is over 10,000 times its vapour pressure at 50 to 275 °C, so it would probably just condense there. The model doesn't let it, so any growth there may be false.", "rev-vdW-DF2": 523.0, "r²SCAN+rVV10": 923.0, "optB88-vdW": 573.0, "RPBE": 898.0}, {"member": "NiCp(NO)", "note": "No temperature can be given in r²SCAN+rVV10 and optB88-vdW. With shared crowding, none. Any metal from the precursor by itself grows at this compound face's rates, though it would soon cover the face, so such growth may be false. As the precursor lands, a ligand already lets go of much of its hold on the metal, so its binding includes that, and its first barriers aren't those of the whole molecule. Whether a search finds such a form is partly chance, and can make similar precursors' binding differ by over 2 eV. The precursor's carbon has no sink in the model's main runs, so any that stays shuts the face, and limits the growth by assumption. A lack of deposition by the precursor alone, or a window's upper end, is therefore no sign that it's stable. In the other limit, if its carbon can also become graphite with no barrier, which may be too easy, the precursor alone still stops up to 650 °C in rev-vdW-DF2. Other residues, or fragments that don't reach bare C, can still shut the face, so that is no sign of stability either. Near or below the simulated amounts of N* and O*, DFT's layers rebuild the face or react, so their saturation is unsure, and a real face may go on reacting.", "rev-vdW-DF2": 898.0, "RPBE": 923.0}]}, {"quantity": "the lowest temperature at which one dose of the precursor by itself leaves a C atom a nm² in broken ligands, in K", "methods_and_checks": ["Our own mean-field simulations of thermal ALD on one face of the film, every 25 °C from 50 to 650 °C, with rate constants from plane-wave DFT: rev-vdW-DF2's structures and vibrations, and each functional's single points. Doses are 10 Pa of the precursor for 2 s and 100 Pa of each co-reactant for 10 s. optB88-vdW is close kin to rev-vdW-DF2, and RPBE has no dispersion, which can give a molecule a false barrier to landing. The model has only the film's own surface and buries free carbon only where a quantity says so, so it can miss the decomposition that ends a real window. It assumes that by-products never return, so that an uphill cycle can run, that a dose of Si or B limits itself, and that just one layer of a compound film can react in a cycle, and mixes freely. It also assumes that H and a co-reactant's own species don't crowd the precursor's, though in DFT's layers they do. Many windows rest on that, so a note gives rev-vdW-DF2's value with shared crowding where it differs. Each cycle has its own list of steps, whose choice can change a carbon-bearing precursor's growth hundreds of times, and decide whether there is any. A full layer can jam, since a step's products need their whole size in it, which can give a false lack of growth. Growth can be very sensitive to those sizes: making one residue 7% smaller cut one cycle's a hundredfold, and giving fragments that differ only in H their own sizes, in place of one, moved some onsets by over 200 K, in several functionals alike. Growth counts as the film's where it's near its composition, the precursor doesn't go on depositing with its residues, and no one foreign solid stays favoured, with over one atom a nm² of its foreign elements on the face, through all the doses (in unlimited growth, the precursor's) of the last cycle, or of most of the last ones where they swing. One usually is after some dose, so a real film may be impure. Growth doesn't count as self-limited where a longer dose of the precursor, or of a co-reactant with Al or Zn, was found to raise the deposit steeply, to several layers. All four functionals put every checked deposition from a halide, a carbonyl or RuO4 too far uphill, by about half of its enthalpy's mean size, so a lack of growth, or etching, may be false even where they agree. This model missed our pass mark against published processes (70% of each outcome right, and temperatures within 50 K, better than guessing their median and 75% in order). So did an earlier version, whose cases guided its changes. It ran at its own doses, on flat faces, and is fitted to no case, but wasn't built blind to any. Growth counted, self-limited or not, at any temperature that the paper tried, unless one foreign solid stayed favoured. The figures are rev-vdW-DF2's. Its new cases are too few for a pass. Of 6 processes that grew the metal, it grew it in 3, but all of those are just old cases with one more dose. In 6 that grew an oxide or a nitride, it grew no metal, but nothing else either. For 7 precursors, its temperatures of decomposition were a mean 219 K from the published ones (42% of the absolute temperature; +162 K with its sign), or 120 K (23%; +40 K) if their carbon can become graphite, against 85 K for guessing their median. Many of the published ones are only upper bounds, and one is disputed. On the old cases, which are no test of the changes, it grew the metal in 19 of the 24 that did (RPBE in 4, and rev-vdW-DF2 in 2 if every adsorbate crowds every other), and wrongly in 3 of the 11 that didn't. It was off by 78 K (16%; +58 K) in 18 lowest reported temperatures of growth, against 47 K for guessing, and by 267 K (50%; +255 K) in 8 of decomposition, or 126 K (24%; +37 K) with graphite, against 86 K. Temperatures outside 50 to 650 °C count as those ends, and without graphite 9 of the 15 precursors didn't decompose below 650 °C. Most of the processes that grew the metal burn the ligands of Ru, Rh or Ir, and none confirms the model's growth from a chloride, or of a silicide or an aluminide. The model also missed our pass mark on published processes for Co, Cu, Ni, Pt, W and four nitrides, with no silicide or aluminide among them. They were listed beforehand, but the model was then changed after runs on closely related cycles, and a few weren't calculated. In rev-vdW-DF2 it grew the metal in 13 of 15 that did (7 if every adsorbate crowds every other, and 4 in RPBE), though two of those were only a Cu precursor's own decomposition. The count stayed at 13 until more of nitrogen's steps were added, which made it 14, but that came after these results had been seen, so the gain is no test. It grew the metal in just 2 of 12 more that had been set aside as poorer tests. It grew a conducting nitride in 2 of 10 that did, and only from 450 °C. Of 28 that gave an oxide, another nitride or nothing, it wrongly grew the conductor in 11 (4 with that crowding), and nothing in 14. With O₂ or O₃ as the only co-reactant, all 12 processes of Co, Cu, Ni and W really gave oxides, but it gave the metal in 7. It was off by a mean 122 K (23% of the absolute temperature; +89 K with its sign) in 11 lowest reported temperatures of growth, most of all on the nitrides, against 79 K for guessing their median. In 11 temperatures of decomposition, many only bounds and none on Cu or Ni, it was off by 264 K (51%; +264 K), or 135 K (26%; +84 K) with graphite, against 66 K. Those figures count as 650 °C the 2 that didn't grow below that, and the 7 that didn't decompose (1 with graphite)."], "members": [{"member": "Ni(CH2CHCH2)2", "note": "Perhaps lower in rev-vdW-DF2, r²SCAN+rVV10, optB88-vdW and RPBE. With shared crowding, 373 K. Any metal from the precursor by itself grows at this compound face's rates, though it would soon cover the face, so such growth may be false. The precursor's carbon has no sink in the model's main runs, so any that stays shuts the face, and limits the growth by assumption. A lack of deposition by the precursor alone, or a window's upper end, is therefore no sign that it's stable. In the other limit, if its carbon can also become graphite with no barrier, which may be too easy, the precursor alone first goes on depositing at 575 °C in rev-vdW-DF2. Only bare C atoms and chains become graphite, so any other fragments can jam the face, and delay that by over 100 K."}, {"member": "Ni(CH2CHCH2)Cp", "note": "Perhaps lower in rev-vdW-DF2, r²SCAN+rVV10, optB88-vdW and RPBE. With shared crowding, 423 K. Any metal from the precursor by itself grows at this compound face's rates, though it would soon cover the face, so such growth may be false. As the precursor lands, a ligand already lets go of much of its hold on the metal, so its binding includes that, and its first barriers aren't those of the whole molecule. Whether a search finds such a form is partly chance, and can make similar precursors' binding differ by over 2 eV. The precursor's carbon has no sink in the model's main runs, so any that stays shuts the face, and limits the growth by assumption. A lack of deposition by the precursor alone, or a window's upper end, is therefore no sign that it's stable. In the other limit, if its carbon can also become graphite with no barrier, which may be too easy, the precursor alone first goes on depositing at 450 °C in rev-vdW-DF2. Only bare C atoms and chains become graphite, so any other fragments can jam the face, and delay that by over 100 K."}, {"member": "Ni(CO)4", "note": "Perhaps lower in rev-vdW-DF2, optB88-vdW and RPBE. Any metal from the precursor by itself grows at this compound face's rates, though it would soon cover the face, so such growth may be false. The precursor's carbon has no sink in the model's main runs, so any that stays shuts the face, and limits the growth by assumption. A lack of deposition by the precursor alone, or a window's upper end, is therefore no sign that it's stable. In the other limit, if its carbon can also become graphite with no barrier, which may be too easy, the precursor alone first goes on depositing at 125 °C in rev-vdW-DF2. Only bare C atoms and chains become graphite, so any other fragments can jam the face, and delay that by over 100 K. Near or below the simulated amounts of O*, DFT's layers rebuild the face or react, so their saturation is unsure, and a real face may go on reacting.", "r²SCAN+rVV10": 373.0}, {"member": "Ni(EtCp)2", "note": "Perhaps lower in rev-vdW-DF2, r²SCAN+rVV10, optB88-vdW and RPBE. The precursor's carbon has no sink in the model's main runs, so any that stays shuts the face, and limits the growth by assumption. A lack of deposition by the precursor alone, or a window's upper end, is therefore no sign that it's stable. In the other limit, if its carbon can also become graphite with no barrier, which may be too easy, the precursor alone first goes on depositing at 400 °C in rev-vdW-DF2. Only bare C atoms and chains become graphite, so any other fragments can jam the face, and delay that by over 100 K."}, {"member": "Ni(Me-amd)2", "note": "Perhaps lower in rev-vdW-DF2, r²SCAN+rVV10, optB88-vdW and RPBE. Any metal from the precursor by itself grows at this compound face's rates, though it would soon cover the face, so such growth may be false. As the precursor lands, a ligand already lets go of much of its hold on the metal, so its binding includes that, and its first barriers aren't those of the whole molecule. Whether a search finds such a form is partly chance, and can make similar precursors' binding differ by over 2 eV. The precursor's carbon has no sink in the model's main runs, so any that stays shuts the face, and limits the growth by assumption. A lack of deposition by the precursor alone, or a window's upper end, is therefore no sign that it's stable. In the other limit, if its carbon can also become graphite with no barrier, which may be too easy, the precursor alone first goes on depositing at 50 °C in rev-vdW-DF2. Only bare C atoms and chains become graphite, so any other fragments can jam the face, and delay that by over 100 K. Near or below the simulated amounts of N*, DFT's layers rebuild the face or react, so their saturation is unsure, and a real face may go on reacting."}, {"member": "Ni(acac)2", "note": "Perhaps lower in rev-vdW-DF2, r²SCAN+rVV10, optB88-vdW and RPBE. As the precursor lands, a ligand already lets go of much of its hold on the metal, so its binding includes that, and its first barriers aren't those of the whole molecule. Whether a search finds such a form is partly chance, and can make similar precursors' binding differ by over 2 eV. The precursor's carbon has no sink in the model's main runs, so any that stays shuts the face, and limits the growth by assumption. A lack of deposition by the precursor alone, or a window's upper end, is therefore no sign that it's stable. In the other limit, if its carbon can also become graphite with no barrier, which may be too easy, the precursor alone still stops up to 650 °C in rev-vdW-DF2. Other residues, or fragments that don't reach bare C, can still shut the face, so that is no sign of stability either. Near or below the simulated amounts of O*, DFT's layers rebuild the face or react, so their saturation is unsure, and a real face may go on reacting."}, {"member": "Ni(dmap)2", "note": "Perhaps lower in optB88-vdW. With shared crowding, 373 K. Any metal from the precursor by itself grows at this compound face's rates, though it would soon cover the face, so such growth may be false. As the precursor lands, a ligand already lets go of much of its hold on the metal, so its binding includes that, and its first barriers aren't those of the whole molecule. Whether a search finds such a form is partly chance, and can make similar precursors' binding differ by over 2 eV. The precursor's carbon has no sink in the model's main runs, so any that stays shuts the face, and limits the growth by assumption. A lack of deposition by the precursor alone, or a window's upper end, is therefore no sign that it's stable. In the other limit, if its carbon can also become graphite with no barrier, which may be too easy, the precursor alone first goes on depositing at 50 °C in rev-vdW-DF2. Only bare C atoms and chains become graphite, so any other fragments can jam the face, and delay that by over 100 K. Near or below the simulated amounts of O*, DFT's layers rebuild the face or react, so their saturation is unsure, and a real face may go on reacting.", "rev-vdW-DF2": 398.0, "r²SCAN+rVV10": 423.0, "RPBE": 423.0}, {"member": "Ni(iPr-amd)2", "note": "None up to 923 K in RPBE. Perhaps lower in rev-vdW-DF2, r²SCAN+rVV10 and optB88-vdW. The precursor's carbon has no sink in the model's main runs, so any that stays shuts the face, and limits the growth by assumption. A lack of deposition by the precursor alone, or a window's upper end, is therefore no sign that it's stable. In the other limit, if its carbon can also become graphite with no barrier, which may be too easy, the precursor alone still stops up to 650 °C in rev-vdW-DF2. Other residues, or fragments that don't reach bare C, can still shut the face, so that is no sign of stability either."}, {"member": "Ni(iPr-dad)2", "note": "None up to 923 K in RPBE. Perhaps lower in rev-vdW-DF2, r²SCAN+rVV10 and optB88-vdW. The precursor's carbon has no sink in the model's main runs, so any that stays shuts the face, and limits the growth by assumption. A lack of deposition by the precursor alone, or a window's upper end, is therefore no sign that it's stable. In the other limit, if its carbon can also become graphite with no barrier, which may be too easy, the precursor alone still stops up to 650 °C in rev-vdW-DF2. Other residues, or fragments that don't reach bare C, can still shut the face, so that is no sign of stability either."}, {"member": "Ni(tmeda)Cl2", "note": "None up to 923 K in RPBE. Perhaps lower in rev-vdW-DF2 and r²SCAN+rVV10. Any metal from the precursor by itself grows at this compound face's rates, though it would soon cover the face, so such growth may be false. As the precursor lands, a ligand already lets go of much of its hold on the metal, so its binding includes that, and its first barriers aren't those of the whole molecule. Whether a search finds such a form is partly chance, and can make similar precursors' binding differ by over 2 eV. The precursor's carbon has no sink in the model's main runs, so any that stays shuts the face, and limits the growth by assumption. A lack of deposition by the precursor alone, or a window's upper end, is therefore no sign that it's stable. In the other limit, if its carbon can also become graphite with no barrier, which may be too easy, the precursor alone first goes on depositing at 350 °C in rev-vdW-DF2. Only bare C atoms and chains become graphite, so any other fragments can jam the face, and delay that by over 100 K. Each functional takes free Ni(tmeda)Cl2 at its own lowest spin, with 0 unpaired electrons in rev-vdW-DF2, but 2 in r²SCAN+rVV10 and 2 in RPBE. On the face they all began from rev-vdW-DF2's spin, so one that favours another may bind it too weakly, by up to several tenths of an eV. Near or below the simulated amounts of C* and N*, DFT's layers rebuild the face or react, so their saturation is unsure, and a real face may go on reacting.", "optB88-vdW": 348.0}, {"member": "NiCp(NO)", "note": "With shared crowding, 448 K. Any metal from the precursor by itself grows at this compound face's rates, though it would soon cover the face, so such growth may be false. As the precursor lands, a ligand already lets go of much of its hold on the metal, so its binding includes that, and its first barriers aren't those of the whole molecule. Whether a search finds such a form is partly chance, and can make similar precursors' binding differ by over 2 eV. The precursor's carbon has no sink in the model's main runs, so any that stays shuts the face, and limits the growth by assumption. A lack of deposition by the precursor alone, or a window's upper end, is therefore no sign that it's stable. In the other limit, if its carbon can also become graphite with no barrier, which may be too easy, the precursor alone still stops up to 650 °C in rev-vdW-DF2. Other residues, or fragments that don't reach bare C, can still shut the face, so that is no sign of stability either. Near or below the simulated amounts of N* and O*, DFT's layers rebuild the face or react, so their saturation is unsure, and a real face may go on reacting.", "rev-vdW-DF2": 698.0, "r²SCAN+rVV10": 498.0, "optB88-vdW": 848.0, "RPBE": 798.0}]}, {"quantity": "the lowest temperature at which the precursor by itself goes on depositing if its carbon can also become graphite with no barrier, in K", "methods_and_checks": ["Our own mean-field simulations of thermal ALD on one face of the film, every 25 °C from 50 to 650 °C, with rate constants from plane-wave DFT: rev-vdW-DF2's structures and vibrations, and each functional's single points. Doses are 10 Pa of the precursor for 2 s and 100 Pa of each co-reactant for 10 s. optB88-vdW is close kin to rev-vdW-DF2, and RPBE has no dispersion, which can give a molecule a false barrier to landing. The model has only the film's own surface and buries free carbon only where a quantity says so, so it can miss the decomposition that ends a real window. It assumes that by-products never return, so that an uphill cycle can run, that a dose of Si or B limits itself, and that just one layer of a compound film can react in a cycle, and mixes freely. It also assumes that H and a co-reactant's own species don't crowd the precursor's, though in DFT's layers they do. Many windows rest on that, so a note gives rev-vdW-DF2's value with shared crowding where it differs. Each cycle has its own list of steps, whose choice can change a carbon-bearing precursor's growth hundreds of times, and decide whether there is any. A full layer can jam, since a step's products need their whole size in it, which can give a false lack of growth. Growth can be very sensitive to those sizes: making one residue 7% smaller cut one cycle's a hundredfold, and giving fragments that differ only in H their own sizes, in place of one, moved some onsets by over 200 K, in several functionals alike. Growth counts as the film's where it's near its composition, the precursor doesn't go on depositing with its residues, and no one foreign solid stays favoured, with over one atom a nm² of its foreign elements on the face, through all the doses (in unlimited growth, the precursor's) of the last cycle, or of most of the last ones where they swing. One usually is after some dose, so a real film may be impure. Growth doesn't count as self-limited where a longer dose of the precursor, or of a co-reactant with Al or Zn, was found to raise the deposit steeply, to several layers. All four functionals put every checked deposition from a halide, a carbonyl or RuO4 too far uphill, by about half of its enthalpy's mean size, so a lack of growth, or etching, may be false even where they agree. This model missed our pass mark against published processes (70% of each outcome right, and temperatures within 50 K, better than guessing their median and 75% in order). So did an earlier version, whose cases guided its changes. It ran at its own doses, on flat faces, and is fitted to no case, but wasn't built blind to any. Growth counted, self-limited or not, at any temperature that the paper tried, unless one foreign solid stayed favoured. The figures are rev-vdW-DF2's. Its new cases are too few for a pass. Of 6 processes that grew the metal, it grew it in 3, but all of those are just old cases with one more dose. In 6 that grew an oxide or a nitride, it grew no metal, but nothing else either. For 7 precursors, its temperatures of decomposition were a mean 219 K from the published ones (42% of the absolute temperature; +162 K with its sign), or 120 K (23%; +40 K) if their carbon can become graphite, against 85 K for guessing their median. Many of the published ones are only upper bounds, and one is disputed. On the old cases, which are no test of the changes, it grew the metal in 19 of the 24 that did (RPBE in 4, and rev-vdW-DF2 in 2 if every adsorbate crowds every other), and wrongly in 3 of the 11 that didn't. It was off by 78 K (16%; +58 K) in 18 lowest reported temperatures of growth, against 47 K for guessing, and by 267 K (50%; +255 K) in 8 of decomposition, or 126 K (24%; +37 K) with graphite, against 86 K. Temperatures outside 50 to 650 °C count as those ends, and without graphite 9 of the 15 precursors didn't decompose below 650 °C. Most of the processes that grew the metal burn the ligands of Ru, Rh or Ir, and none confirms the model's growth from a chloride, or of a silicide or an aluminide. The model also missed our pass mark on published processes for Co, Cu, Ni, Pt, W and four nitrides, with no silicide or aluminide among them. They were listed beforehand, but the model was then changed after runs on closely related cycles, and a few weren't calculated. In rev-vdW-DF2 it grew the metal in 13 of 15 that did (7 if every adsorbate crowds every other, and 4 in RPBE), though two of those were only a Cu precursor's own decomposition. The count stayed at 13 until more of nitrogen's steps were added, which made it 14, but that came after these results had been seen, so the gain is no test. It grew the metal in just 2 of 12 more that had been set aside as poorer tests. It grew a conducting nitride in 2 of 10 that did, and only from 450 °C. Of 28 that gave an oxide, another nitride or nothing, it wrongly grew the conductor in 11 (4 with that crowding), and nothing in 14. With O₂ or O₃ as the only co-reactant, all 12 processes of Co, Cu, Ni and W really gave oxides, but it gave the metal in 7. It was off by a mean 122 K (23% of the absolute temperature; +89 K with its sign) in 11 lowest reported temperatures of growth, most of all on the nitrides, against 79 K for guessing their median. In 11 temperatures of decomposition, many only bounds and none on Cu or Ni, it was off by 264 K (51%; +264 K), or 135 K (26%; +84 K) with graphite, against 66 K. Those figures count as 650 °C the 2 that didn't grow below that, and the 7 that didn't decompose (1 with graphite)."], "members": [{"member": "Ni(CH2CHCH2)2", "note": "With shared crowding, 823 K. Any metal from the precursor by itself grows at this compound face's rates, though it would soon cover the face, so such growth may be false. The precursor's carbon has no sink in the model's main runs, so any that stays shuts the face, and limits the growth by assumption. A lack of deposition by the precursor alone, or a window's upper end, is therefore no sign that it's stable. In the other limit, if its carbon can also become graphite with no barrier, which may be too easy, the precursor alone first goes on depositing at 575 °C in rev-vdW-DF2. Only bare C atoms and chains become graphite, so any other fragments can jam the face, and delay that by over 100 K.", "rev-vdW-DF2": 848.0, "r²SCAN+rVV10": 923.0, "optB88-vdW": 848.0, "RPBE": 873.0}, {"member": "Ni(CH2CHCH2)Cp", "note": "With shared crowding, 773 K. Any metal from the precursor by itself grows at this compound face's rates, though it would soon cover the face, so such growth may be false. As the precursor lands, a ligand already lets go of much of its hold on the metal, so its binding includes that, and its first barriers aren't those of the whole molecule. Whether a search finds such a form is partly chance, and can make similar precursors' binding differ by over 2 eV. The precursor's carbon has no sink in the model's main runs, so any that stays shuts the face, and limits the growth by assumption. A lack of deposition by the precursor alone, or a window's upper end, is therefore no sign that it's stable. In the other limit, if its carbon can also become graphite with no barrier, which may be too easy, the precursor alone first goes on depositing at 450 °C in rev-vdW-DF2. Only bare C atoms and chains become graphite, so any other fragments can jam the face, and delay that by over 100 K.", "rev-vdW-DF2": 723.0, "r²SCAN+rVV10": 723.0, "optB88-vdW": 698.0, "RPBE": 698.0}, {"member": "Ni(CO)4", "note": "Any metal from the precursor by itself grows at this compound face's rates, though it would soon cover the face, so such growth may be false. The precursor's carbon has no sink in the model's main runs, so any that stays shuts the face, and limits the growth by assumption. A lack of deposition by the precursor alone, or a window's upper end, is therefore no sign that it's stable. In the other limit, if its carbon can also become graphite with no barrier, which may be too easy, the precursor alone first goes on depositing at 125 °C in rev-vdW-DF2. Only bare C atoms and chains become graphite, so any other fragments can jam the face, and delay that by over 100 K. Near or below the simulated amounts of O*, DFT's layers rebuild the face or react, so their saturation is unsure, and a real face may go on reacting.", "rev-vdW-DF2": 398.0, "r²SCAN+rVV10": 448.0, "optB88-vdW": 373.0, "RPBE": 598.0}, {"member": "Ni(EtCp)2", "note": "No temperature can be given in RPBE. With shared crowding, none. The precursor's carbon has no sink in the model's main runs, so any that stays shuts the face, and limits the growth by assumption. A lack of deposition by the precursor alone, or a window's upper end, is therefore no sign that it's stable. In the other limit, if its carbon can also become graphite with no barrier, which may be too easy, the precursor alone first goes on depositing at 400 °C in rev-vdW-DF2. Only bare C atoms and chains become graphite, so any other fragments can jam the face, and delay that by over 100 K.", "rev-vdW-DF2": 673.0, "r²SCAN+rVV10": 723.0, "optB88-vdW": 673.0}, {"member": "Ni(Me-amd)2", "note": "Perhaps lower in rev-vdW-DF2. With shared crowding, 448 K. Any metal from the precursor by itself grows at this compound face's rates, though it would soon cover the face, so such growth may be false. As the precursor lands, a ligand already lets go of much of its hold on the metal, so its binding includes that, and its first barriers aren't those of the whole molecule. Whether a search finds such a form is partly chance, and can make similar precursors' binding differ by over 2 eV. The precursor's carbon has no sink in the model's main runs, so any that stays shuts the face, and limits the growth by assumption. A lack of deposition by the precursor alone, or a window's upper end, is therefore no sign that it's stable. In the other limit, if its carbon can also become graphite with no barrier, which may be too easy, the precursor alone first goes on depositing at 50 °C in rev-vdW-DF2. Only bare C atoms and chains become graphite, so any other fragments can jam the face, and delay that by over 100 K. Near or below the simulated amounts of N*, DFT's layers rebuild the face or react, so their saturation is unsure, and a real face may go on reacting.", "r²SCAN+rVV10": 373.0, "optB88-vdW": 348.0, "RPBE": 348.0}, {"member": "Ni(acac)2", "note": "No temperature can be given in rev-vdW-DF2, r²SCAN+rVV10, optB88-vdW and RPBE. As the precursor lands, a ligand already lets go of much of its hold on the metal, so its binding includes that, and its first barriers aren't those of the whole molecule. Whether a search finds such a form is partly chance, and can make similar precursors' binding differ by over 2 eV. The precursor's carbon has no sink in the model's main runs, so any that stays shuts the face, and limits the growth by assumption. A lack of deposition by the precursor alone, or a window's upper end, is therefore no sign that it's stable. In the other limit, if its carbon can also become graphite with no barrier, which may be too easy, the precursor alone still stops up to 650 °C in rev-vdW-DF2. Other residues, or fragments that don't reach bare C, can still shut the face, so that is no sign of stability either. Near or below the simulated amounts of O*, DFT's layers rebuild the face or react, so their saturation is unsure, and a real face may go on reacting."}, {"member": "Ni(dmap)2", "note": "Perhaps lower in rev-vdW-DF2, r²SCAN+rVV10 and optB88-vdW. With shared crowding, 373 K. Any metal from the precursor by itself grows at this compound face's rates, though it would soon cover the face, so such growth may be false. As the precursor lands, a ligand already lets go of much of its hold on the metal, so its binding includes that, and its first barriers aren't those of the whole molecule. Whether a search finds such a form is partly chance, and can make similar precursors' binding differ by over 2 eV. The precursor's carbon has no sink in the model's main runs, so any that stays shuts the face, and limits the growth by assumption. A lack of deposition by the precursor alone, or a window's upper end, is therefore no sign that it's stable. In the other limit, if its carbon can also become graphite with no barrier, which may be too easy, the precursor alone first goes on depositing at 50 °C in rev-vdW-DF2. Only bare C atoms and chains become graphite, so any other fragments can jam the face, and delay that by over 100 K. Near or below the simulated amounts of O*, DFT's layers rebuild the face or react, so their saturation is unsure, and a real face may go on reacting.", "RPBE": 398.0}, {"member": "Ni(iPr-amd)2", "note": "No temperature can be given in rev-vdW-DF2, r²SCAN+rVV10, optB88-vdW and RPBE. The precursor's carbon has no sink in the model's main runs, so any that stays shuts the face, and limits the growth by assumption. A lack of deposition by the precursor alone, or a window's upper end, is therefore no sign that it's stable. In the other limit, if its carbon can also become graphite with no barrier, which may be too easy, the precursor alone still stops up to 650 °C in rev-vdW-DF2. Other residues, or fragments that don't reach bare C, can still shut the face, so that is no sign of stability either."}, {"member": "Ni(iPr-dad)2", "note": "No temperature can be given in rev-vdW-DF2, r²SCAN+rVV10, optB88-vdW and RPBE. The precursor's carbon has no sink in the model's main runs, so any that stays shuts the face, and limits the growth by assumption. A lack of deposition by the precursor alone, or a window's upper end, is therefore no sign that it's stable. In the other limit, if its carbon can also become graphite with no barrier, which may be too easy, the precursor alone still stops up to 650 °C in rev-vdW-DF2. Other residues, or fragments that don't reach bare C, can still shut the face, so that is no sign of stability either."}, {"member": "Ni(tmeda)Cl2", "note": "With shared crowding, 648 K. Any metal from the precursor by itself grows at this compound face's rates, though it would soon cover the face, so such growth may be false. As the precursor lands, a ligand already lets go of much of its hold on the metal, so its binding includes that, and its first barriers aren't those of the whole molecule. Whether a search finds such a form is partly chance, and can make similar precursors' binding differ by over 2 eV. The precursor's carbon has no sink in the model's main runs, so any that stays shuts the face, and limits the growth by assumption. A lack of deposition by the precursor alone, or a window's upper end, is therefore no sign that it's stable. In the other limit, if its carbon can also become graphite with no barrier, which may be too easy, the precursor alone first goes on depositing at 350 °C in rev-vdW-DF2. Only bare C atoms and chains become graphite, so any other fragments can jam the face, and delay that by over 100 K. Each functional takes free Ni(tmeda)Cl2 at its own lowest spin, with 0 unpaired electrons in rev-vdW-DF2, but 2 in r²SCAN+rVV10 and 2 in RPBE. On the face they all began from rev-vdW-DF2's spin, so one that favours another may bind it too weakly, by up to several tenths of an eV. Near or below the simulated amounts of C* and N*, DFT's layers rebuild the face or react, so their saturation is unsure, and a real face may go on reacting.", "rev-vdW-DF2": 623.0, "r²SCAN+rVV10": 648.0, "optB88-vdW": 623.0, "RPBE": 848.0}, {"member": "NiCp(NO)", "note": "No temperature can be given in rev-vdW-DF2, r²SCAN+rVV10, optB88-vdW and RPBE. Any metal from the precursor by itself grows at this compound face's rates, though it would soon cover the face, so such growth may be false. As the precursor lands, a ligand already lets go of much of its hold on the metal, so its binding includes that, and its first barriers aren't those of the whole molecule. Whether a search finds such a form is partly chance, and can make similar precursors' binding differ by over 2 eV. The precursor's carbon has no sink in the model's main runs, so any that stays shuts the face, and limits the growth by assumption. A lack of deposition by the precursor alone, or a window's upper end, is therefore no sign that it's stable. In the other limit, if its carbon can also become graphite with no barrier, which may be too easy, the precursor alone still stops up to 650 °C in rev-vdW-DF2. Other residues, or fragments that don't reach bare C, can still shut the face, so that is no sign of stability either. Near or below the simulated amounts of N* and O*, DFT's layers rebuild the face or react, so their saturation is unsure, and a real face may go on reacting."}]}, {"quantity": "the width of the film's window of self-limited growth up to 400 °C, in K (25 for each temperature in it)", "methods_and_checks": ["Our own mean-field simulations of thermal ALD on one face of the film, every 25 °C from 50 to 650 °C, with rate constants from plane-wave DFT: rev-vdW-DF2's structures and vibrations, and each functional's single points. Doses are 10 Pa of the precursor for 2 s and 100 Pa of each co-reactant for 10 s. optB88-vdW is close kin to rev-vdW-DF2, and RPBE has no dispersion, which can give a molecule a false barrier to landing. The model has only the film's own surface and buries free carbon only where a quantity says so, so it can miss the decomposition that ends a real window. It assumes that by-products never return, so that an uphill cycle can run, that a dose of Si or B limits itself, and that just one layer of a compound film can react in a cycle, and mixes freely. It also assumes that H and a co-reactant's own species don't crowd the precursor's, though in DFT's layers they do. Many windows rest on that, so a note gives rev-vdW-DF2's value with shared crowding where it differs. Each cycle has its own list of steps, whose choice can change a carbon-bearing precursor's growth hundreds of times, and decide whether there is any. A full layer can jam, since a step's products need their whole size in it, which can give a false lack of growth. Growth can be very sensitive to those sizes: making one residue 7% smaller cut one cycle's a hundredfold, and giving fragments that differ only in H their own sizes, in place of one, moved some onsets by over 200 K, in several functionals alike. Growth counts as the film's where it's near its composition, the precursor doesn't go on depositing with its residues, and no one foreign solid stays favoured, with over one atom a nm² of its foreign elements on the face, through all the doses (in unlimited growth, the precursor's) of the last cycle, or of most of the last ones where they swing. One usually is after some dose, so a real film may be impure. Growth doesn't count as self-limited where a longer dose of the precursor, or of a co-reactant with Al or Zn, was found to raise the deposit steeply, to several layers. All four functionals put every checked deposition from a halide, a carbonyl or RuO4 too far uphill, by about half of its enthalpy's mean size, so a lack of growth, or etching, may be false even where they agree. This model missed our pass mark against published processes (70% of each outcome right, and temperatures within 50 K, better than guessing their median and 75% in order). So did an earlier version, whose cases guided its changes. It ran at its own doses, on flat faces, and is fitted to no case, but wasn't built blind to any. Growth counted, self-limited or not, at any temperature that the paper tried, unless one foreign solid stayed favoured. The figures are rev-vdW-DF2's. Its new cases are too few for a pass. Of 6 processes that grew the metal, it grew it in 3, but all of those are just old cases with one more dose. In 6 that grew an oxide or a nitride, it grew no metal, but nothing else either. For 7 precursors, its temperatures of decomposition were a mean 219 K from the published ones (42% of the absolute temperature; +162 K with its sign), or 120 K (23%; +40 K) if their carbon can become graphite, against 85 K for guessing their median. Many of the published ones are only upper bounds, and one is disputed. On the old cases, which are no test of the changes, it grew the metal in 19 of the 24 that did (RPBE in 4, and rev-vdW-DF2 in 2 if every adsorbate crowds every other), and wrongly in 3 of the 11 that didn't. It was off by 78 K (16%; +58 K) in 18 lowest reported temperatures of growth, against 47 K for guessing, and by 267 K (50%; +255 K) in 8 of decomposition, or 126 K (24%; +37 K) with graphite, against 86 K. Temperatures outside 50 to 650 °C count as those ends, and without graphite 9 of the 15 precursors didn't decompose below 650 °C. Most of the processes that grew the metal burn the ligands of Ru, Rh or Ir, and none confirms the model's growth from a chloride, or of a silicide or an aluminide. The model also missed our pass mark on published processes for Co, Cu, Ni, Pt, W and four nitrides, with no silicide or aluminide among them. They were listed beforehand, but the model was then changed after runs on closely related cycles, and a few weren't calculated. In rev-vdW-DF2 it grew the metal in 13 of 15 that did (7 if every adsorbate crowds every other, and 4 in RPBE), though two of those were only a Cu precursor's own decomposition. The count stayed at 13 until more of nitrogen's steps were added, which made it 14, but that came after these results had been seen, so the gain is no test. It grew the metal in just 2 of 12 more that had been set aside as poorer tests. It grew a conducting nitride in 2 of 10 that did, and only from 450 °C. Of 28 that gave an oxide, another nitride or nothing, it wrongly grew the conductor in 11 (4 with that crowding), and nothing in 14. With O₂ or O₃ as the only co-reactant, all 12 processes of Co, Cu, Ni and W really gave oxides, but it gave the metal in 7. It was off by a mean 122 K (23% of the absolute temperature; +89 K with its sign) in 11 lowest reported temperatures of growth, most of all on the nitrides, against 79 K for guessing their median. In 11 temperatures of decomposition, many only bounds and none on Cu or Ni, it was off by 264 K (51%; +264 K), or 135 K (26%; +84 K) with graphite, against 66 K. Those figures count as 650 °C the 2 that didn't grow below that, and the 7 that didn't decompose (1 with graphite)."], "members": [{"member": "Ni(CH2CHCH2)2", "note": "Any metal from the precursor by itself grows at this compound face's rates, though it would soon cover the face, so such growth may be false. The precursor's carbon has no sink in the model's main runs, so any that stays shuts the face, and limits the growth by assumption. A lack of deposition by the precursor alone, or a window's upper end, is therefore no sign that it's stable. In the other limit, if its carbon can also become graphite with no barrier, which may be too easy, the precursor alone first goes on depositing at 575 °C in rev-vdW-DF2. Only bare C atoms and chains become graphite, so any other fragments can jam the face, and delay that by over 100 K. At 350 to 400 °C in rev-vdW-DF2 the cycles don't settle, but swing, and their mean is given. Such swings need the model's uniform layer, and may not be real. Near or below the simulated amounts of N*, DFT's layers rebuild the face or react, so their saturation is unsure, and a real face may go on reacting.", "rev-vdW-DF2": 0.0, "r²SCAN+rVV10": 0.0, "optB88-vdW": 0.0, "RPBE": 0.0}, {"member": "Ni(CH2CHCH2)Cp", "note": "Any metal from the precursor by itself grows at this compound face's rates, though it would soon cover the face, so such growth may be false. As the precursor lands, a ligand already lets go of much of its hold on the metal, so its binding includes that, and its first barriers aren't those of the whole molecule. Whether a search finds such a form is partly chance, and can make similar precursors' binding differ by over 2 eV. The precursor's carbon has no sink in the model's main runs, so any that stays shuts the face, and limits the growth by assumption. A lack of deposition by the precursor alone, or a window's upper end, is therefore no sign that it's stable. In the other limit, if its carbon can also become graphite with no barrier, which may be too easy, the precursor alone first goes on depositing at 450 °C in rev-vdW-DF2. Only bare C atoms and chains become graphite, so any other fragments can jam the face, and delay that by over 100 K. At 350 to 375 °C in rev-vdW-DF2 the cycles don't settle, but swing, and their mean is given. Such swings need the model's uniform layer, and may not be real. In rev-vdW-DF2 at 275 °C a dose converts or removes nearly all of the main solid in the one layer within reach, so with a deeper reach it might go on. Near or below the simulated amounts of N*, DFT's layers rebuild the face or react, so their saturation is unsure, and a real face may go on reacting.", "rev-vdW-DF2": 0.0, "r²SCAN+rVV10": 0.0, "optB88-vdW": 0.0, "RPBE": 0.0}, {"member": "Ni(CO)4", "note": "Any metal from the precursor by itself grows at this compound face's rates, though it would soon cover the face, so such growth may be false. The precursor's carbon has no sink in the model's main runs, so any that stays shuts the face, and limits the growth by assumption. A lack of deposition by the precursor alone, or a window's upper end, is therefore no sign that it's stable. In the other limit, if its carbon can also become graphite with no barrier, which may be too easy, the precursor alone first goes on depositing at 125 °C in rev-vdW-DF2. Only bare C atoms and chains become graphite, so any other fragments can jam the face, and delay that by over 100 K. In rev-vdW-DF2 at 225 to 375 °C a dose converts or removes nearly all of the main solid in the one layer within reach, so with a deeper reach it might go on. Near or below the simulated amounts of O*, DFT's layers rebuild the face or react, so their saturation is unsure, and a real face may go on reacting.", "rev-vdW-DF2": 0.0, "r²SCAN+rVV10": 0.0, "optB88-vdW": 0.0, "RPBE": 0.0}, {"member": "Ni(EtCp)2", "note": "The precursor's carbon has no sink in the model's main runs, so any that stays shuts the face, and limits the growth by assumption. A lack of deposition by the precursor alone, or a window's upper end, is therefore no sign that it's stable. In the other limit, if its carbon can also become graphite with no barrier, which may be too easy, the precursor alone first goes on depositing at 400 °C in rev-vdW-DF2. Only bare C atoms and chains become graphite, so any other fragments can jam the face, and delay that by over 100 K.", "rev-vdW-DF2": 0.0, "r²SCAN+rVV10": 0.0, "optB88-vdW": 0.0, "RPBE": 0.0}, {"member": "Ni(Me-amd)2", "note": "Any metal from the precursor by itself grows at this compound face's rates, though it would soon cover the face, so such growth may be false. As the precursor lands, a ligand already lets go of much of its hold on the metal, so its binding includes that, and its first barriers aren't those of the whole molecule. Whether a search finds such a form is partly chance, and can make similar precursors' binding differ by over 2 eV. The precursor's carbon has no sink in the model's main runs, so any that stays shuts the face, and limits the growth by assumption. A lack of deposition by the precursor alone, or a window's upper end, is therefore no sign that it's stable. In the other limit, if its carbon can also become graphite with no barrier, which may be too easy, the precursor alone first goes on depositing at 50 °C in rev-vdW-DF2. Only bare C atoms and chains become graphite, so any other fragments can jam the face, and delay that by over 100 K. In rev-vdW-DF2 at 225 to 400 °C a dose converts or removes nearly all of the main solid in the one layer within reach, so with a deeper reach it might go on. Near or below the simulated amounts of N*, DFT's layers rebuild the face or react, so their saturation is unsure, and a real face may go on reacting.", "rev-vdW-DF2": 0.0, "r²SCAN+rVV10": 0.0, "optB88-vdW": 0.0, "RPBE": 0.0}, {"member": "Ni(acac)2", "note": "As the precursor lands, a ligand already lets go of much of its hold on the metal, so its binding includes that, and its first barriers aren't those of the whole molecule. Whether a search finds such a form is partly chance, and can make similar precursors' binding differ by over 2 eV. The precursor's carbon has no sink in the model's main runs, so any that stays shuts the face, and limits the growth by assumption. A lack of deposition by the precursor alone, or a window's upper end, is therefore no sign that it's stable. In the other limit, if its carbon can also become graphite with no barrier, which may be too easy, the precursor alone still stops up to 650 °C in rev-vdW-DF2. Other residues, or fragments that don't reach bare C, can still shut the face, so that is no sign of stability either. At 125 to 150 °C in r²SCAN+rVV10; 75 °C in optB88-vdW the cycles don't settle, but swing, and their mean is given. Such swings need the model's uniform layer, and may not be real. Near or below the simulated amounts of O*, DFT's layers rebuild the face or react, so their saturation is unsure, and a real face may go on reacting.", "rev-vdW-DF2": 0.0, "r²SCAN+rVV10": 0.0, "optB88-vdW": 0.0, "RPBE": 0.0}, {"member": "Ni(dmap)2", "note": "Any metal from the precursor by itself grows at this compound face's rates, though it would soon cover the face, so such growth may be false. As the precursor lands, a ligand already lets go of much of its hold on the metal, so its binding includes that, and its first barriers aren't those of the whole molecule. Whether a search finds such a form is partly chance, and can make similar precursors' binding differ by over 2 eV. The precursor's carbon has no sink in the model's main runs, so any that stays shuts the face, and limits the growth by assumption. A lack of deposition by the precursor alone, or a window's upper end, is therefore no sign that it's stable. In the other limit, if its carbon can also become graphite with no barrier, which may be too easy, the precursor alone first goes on depositing at 50 °C in rev-vdW-DF2. Only bare C atoms and chains become graphite, so any other fragments can jam the face, and delay that by over 100 K. In rev-vdW-DF2 at 175 and 375 to 400 °C a dose converts or removes nearly all of the main solid in the one layer within reach, so with a deeper reach it might go on. Near or below the simulated amounts of O*, DFT's layers rebuild the face or react, so their saturation is unsure, and a real face may go on reacting.", "rev-vdW-DF2": 0.0, "r²SCAN+rVV10": 0.0, "optB88-vdW": 0.0, "RPBE": 0.0}, {"member": "Ni(iPr-amd)2", "note": "The precursor's carbon has no sink in the model's main runs, so any that stays shuts the face, and limits the growth by assumption. A lack of deposition by the precursor alone, or a window's upper end, is therefore no sign that it's stable. In the other limit, if its carbon can also become graphite with no barrier, which may be too easy, the precursor alone still stops up to 650 °C in rev-vdW-DF2. Other residues, or fragments that don't reach bare C, can still shut the face, so that is no sign of stability either.", "rev-vdW-DF2": 0.0, "r²SCAN+rVV10": 0.0, "optB88-vdW": 0.0, "RPBE": 0.0}, {"member": "Ni(iPr-dad)2", "note": "The precursor's carbon has no sink in the model's main runs, so any that stays shuts the face, and limits the growth by assumption. A lack of deposition by the precursor alone, or a window's upper end, is therefore no sign that it's stable. In the other limit, if its carbon can also become graphite with no barrier, which may be too easy, the precursor alone still stops up to 650 °C in rev-vdW-DF2. Other residues, or fragments that don't reach bare C, can still shut the face, so that is no sign of stability either.", "rev-vdW-DF2": 0.0, "r²SCAN+rVV10": 0.0, "optB88-vdW": 0.0, "RPBE": 0.0}, {"member": "Ni(tmeda)Cl2", "note": "Any metal from the precursor by itself grows at this compound face's rates, though it would soon cover the face, so such growth may be false. As the precursor lands, a ligand already lets go of much of its hold on the metal, so its binding includes that, and its first barriers aren't those of the whole molecule. Whether a search finds such a form is partly chance, and can make similar precursors' binding differ by over 2 eV. The precursor's carbon has no sink in the model's main runs, so any that stays shuts the face, and limits the growth by assumption. A lack of deposition by the precursor alone, or a window's upper end, is therefore no sign that it's stable. In the other limit, if its carbon can also become graphite with no barrier, which may be too easy, the precursor alone first goes on depositing at 350 °C in rev-vdW-DF2. Only bare C atoms and chains become graphite, so any other fragments can jam the face, and delay that by over 100 K. Each functional takes free Ni(tmeda)Cl2 at its own lowest spin, with 0 unpaired electrons in rev-vdW-DF2, but 2 in r²SCAN+rVV10 and 2 in RPBE. On the face they all began from rev-vdW-DF2's spin, so one that favours another may bind it too weakly, by up to several tenths of an eV. In rev-vdW-DF2 at 275 to 400 °C a dose converts or removes nearly all of the main solid in the one layer within reach, so with a deeper reach it might go on. Near or below the simulated amounts of C* and N*, DFT's layers rebuild the face or react, so their saturation is unsure, and a real face may go on reacting.", "rev-vdW-DF2": 0.0, "r²SCAN+rVV10": 0.0, "optB88-vdW": 0.0, "RPBE": 0.0}, {"member": "NiCl2", "note": "For this halide the functionals may err downhill. rev-vdW-DF2's enthalpy of NiCl2(g) → Ni(s) + Cl2(g) at 25 °C is 0.29 eV, 63% under CCSD(T)'s 0.78 (which uses the metal's measured sublimation), and optB88-vdW's is near it. So their growth, above all by the precursor alone, may be false or begin too cold. Any metal from the precursor by itself grows at this compound face's rates, though it would soon cover the face, so such growth may be false. AlCl3 leaves as fast as its vapour pressure in the model allows at 50 to 75 °C in optB88-vdW. That rate is an upper bound, and the pressure can be several powers of ten off, so any etching, onset or end of growth there is unsure. In rev-vdW-DF2 NiCl2's dose is over 10,000 times its vapour pressure at 50 to 275 °C, so it would probably just condense there. The model doesn't let it, so any growth there may be false. In rev-vdW-DF2 at 75 to 400 °C a dose converts or removes nearly all of the main solid in the one layer within reach, so with a deeper reach it might go on. Near or below the simulated amounts of N*, DFT's layers rebuild the face or react, so their saturation is unsure, and a real face may go on reacting.", "rev-vdW-DF2": 0.0, "r²SCAN+rVV10": 0.0, "optB88-vdW": 0.0, "RPBE": 0.0}, {"member": "NiCp(NO)", "note": "Any metal from the precursor by itself grows at this compound face's rates, though it would soon cover the face, so such growth may be false. As the precursor lands, a ligand already lets go of much of its hold on the metal, so its binding includes that, and its first barriers aren't those of the whole molecule. Whether a search finds such a form is partly chance, and can make similar precursors' binding differ by over 2 eV. The precursor's carbon has no sink in the model's main runs, so any that stays shuts the face, and limits the growth by assumption. A lack of deposition by the precursor alone, or a window's upper end, is therefore no sign that it's stable. In the other limit, if its carbon can also become graphite with no barrier, which may be too easy, the precursor alone still stops up to 650 °C in rev-vdW-DF2. Other residues, or fragments that don't reach bare C, can still shut the face, so that is no sign of stability either. Near or below the simulated amounts of N* and O*, DFT's layers rebuild the face or react, so their saturation is unsure, and a real face may go on reacting.", "rev-vdW-DF2": 0.0, "r²SCAN+rVV10": 0.0, "optB88-vdW": 0.0, "RPBE": 0.0}], "agreement": {"margin": 25.0, "all methods but RPBE": {"on_each_member's_sign": {"agree": 0, "disagree": 0, "too_close_to_tell": 12}, "on_each_pair's_order": {"agree": 0, "disagree": 0, "too_close_to_tell": 66}}, "all methods": {"on_each_member's_sign": {"agree": 0, "disagree": 0, "too_close_to_tell": 12}, "on_each_pair's_order": {"agree": 0, "disagree": 0, "too_close_to_tell": 66}}, "r²SCAN+rVV10 against rev-vdW-DF2": {"on_each_member's_sign": {"agree": 0, "disagree": 0, "too_close_to_tell": 12}, "on_each_pair's_order": {"agree": 0, "disagree": 0, "too_close_to_tell": 66}, "mean_difference": 0.0, "mean_absolute_difference_as_percent_of_the_mean_size": null, "mean_absolute_difference_in_changes_between_members_as_percent_of_their_mean_size": null}, "optB88-vdW against rev-vdW-DF2": {"on_each_member's_sign": {"agree": 0, "disagree": 0, "too_close_to_tell": 12}, "on_each_pair's_order": {"agree": 0, "disagree": 0, "too_close_to_tell": 66}, "mean_difference": 0.0, "mean_absolute_difference_as_percent_of_the_mean_size": null, "mean_absolute_difference_in_changes_between_members_as_percent_of_their_mean_size": null}, "RPBE against rev-vdW-DF2": {"on_each_member's_sign": {"agree": 0, "disagree": 0, "too_close_to_tell": 12}, "on_each_pair's_order": {"agree": 0, "disagree": 0, "too_close_to_tell": 66}, "mean_difference": 0.0, "mean_absolute_difference_as_percent_of_the_mean_size": null, "mean_absolute_difference_in_changes_between_members_as_percent_of_their_mean_size": null}}}]}